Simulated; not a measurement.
{"property": "structure and energy of a dislocation's core", "host": "ZnSe", "host_structure": "zinc-blende", "dislocation": "Lomer edge dislocation", "burgers_vector": "1/2⟨110⟩, 4.01 Å long", "line": "⟨110⟩", "glide_plane": "{001}", "form": "another bonding, which relaxed from the start '6/8 ring' (rings as seen along the line)", "series": "The Lomer edge dislocation by host and by form, and the dislocations of ZnSe.", "cell": "A periodic cell of 280 atoms, 8.0 Å long along the line, has two straight dislocations of opposite sign. Each lies 15 Å from the nearest other, and the cell was strained to cancel its mean stress, except along the line. The two cores are chemically unlike, and can carry opposite charges, which shifts each one's electrostatic potential.", "method": "Plane-wave PAW DFT, at 0 K, with no vibrations or spin–orbit coupling. Every run has a cutoff of 330 eV (the middle of its fade, and below the program's default for many elements), with the DFT code's larger frozen core for Se, and Gaussian smearing of 0.01 eV. r²SCAN relaxed the structures, at its own lattice. The values in HSE06 and a dielectric-dependent r²SCAN hybrid (15.6% exact exchange, which is 1/ε∞ in r²SCAN) are single points on those. Each supercell's energy follows the DFT code's search for lower electronic states, magnetic ones included. Forces are under 0.005 eV/Å on a 1×1×2 k-mesh that is shifted by a quarter step. The final energies and bands are on Γ-centred meshes, of 1×1×6 in r²SCAN, and 1×1×4 in HSE06 and the dielectric-dependent r²SCAN hybrid.", "search": "Classical potentials, fitted to other crystals of this sort or to this one, relaxed 2848 starts from elasticity, some after heating. DFT relaxed 3 of their low or well-known forms. The learned potential PET-MAD then relaxed 320 random leaps from the lowest, and DFT relaxed 3 of its other forms. Only neutral, stoichiometric cells of this period were tried.", "definition": "Energies are for each Å of one dislocation, as the mean of the two. The excess is over the same atoms in the perfect crystal, and depends on this cell. The core's energy is that less the array's anisotropic elastic energy, such that a lone dipole of width d along x has 2 E_core + 2 K ln(d/b). So it depends on the choice of b as the core's radius. The excess volume is the cell's over the crystal's for the same atoms, at the crystal's length along the line. It includes the change that would cancel the relaxation's leftover stress, by linear elasticity. Forms are compared by the core's energy, with r²SCAN's elastic energies in every method.", "known_errors": "This kind of calculation missed its check against measurements. Only 4 of 11 HSE06 level depths were within a factor of 1.5 (median error 61%), and those of partials in CdTe, ZnSe and GaN, which charge each other in these cells, were 680–850% too deep. r²SCAN matched 9 of 11 imaged forms, no better than guessing, missing AlN's edge and GaN's mixed core. Two spacings in CdTe were 1% and 11% too wide. Energies and bond lengths are unchecked. For the lowest forms of 12 partials and Lomer dislocations, a cell with 1.8 times the atoms changed the core's energy by 0.005 eV/Å (2%) on average, and the array's HSE06 gap by 0.05 eV (5%). Split and metallic cores can change several times as much. In 19 random cases, twice as many leaps from another seed found a lower form twice, by up to 0.015 eV/Å (4%), and once missed the first search's, by 0.07 eV/Å (12%). In 58 tests of r²SCAN, PBEsol and RPBE on small cells, these settings gave forces within 0.5% of those at 600 eV with the default cores.", "doubts": ["Some of these results are doubtful; see the notes after them."], "excess_energy_eV_per_ang": {"r²SCAN": 1.101, "HSE06": 1.103, "dielectric-dependent r²SCAN hybrid": 1.151}, "in_r²SCAN": {"core_energy_eV_per_ang": 0.568, "elastic_energy_eV_per_ang": 0.533, "prefactor_K_eV_per_ang": 0.374, "excess_volume_ang3_per_ang": 3.4, "crystal": {"lattice_ang": {"a": 5.667}, "stiffness_GPa": {"C11": 90, "C12": 53, "C44": 41}}}, "forms": {"energy_over_r²SCAN's_lowest_form_eV_per_ang": {"another bonding, which relaxed from the start '5/7 ring' (rings as seen along the line)": {"r²SCAN": 0.0, "HSE06": 0.0, "dielectric-dependent r²SCAN hybrid": 0.0}}, "caution": "Some of these results are doubtful; see the notes after them.", "notes_on_the_results": {"caution": ["The forms' two cores ended from 20 to 25 Å apart along x. The elastic term makes up for that only roughly: one 60° core of Si differed by 0.06 eV/Å (18%) between 17 and 21 Å."]}}, "Kohn_Sham_levels": {"about": "In eV above the perfect crystal's valence edge, as the potential at the atoms farthest from the cores places it, and at the mesh's k-points. They include the shifts from the array's strain. Where has_gap is false, bands overlap or are partly filled. bands has up to four filled and four empty ones that reach into the gap (in a magnetic cell each is one spin's), each as its lowest and highest level, its filling, and at its end nearest mid-gap its shares within 2.3 bonds of the Zn core and the Se core (where an even spread gives 0.12).", "r²SCAN": {"crystal's_gap": 1.88, "highest_filled_level": 0.29, "lowest_empty_level": 0.6, "has_gap": true, "sum_of_the_moments'_sizes_muB": 1.56}, "HSE06": {"crystal's_gap": 2.42, "highest_filled_level": 0.31, "lowest_empty_level": 1.01, "has_gap": true, "sum_of_the_moments'_sizes_muB": 1.75, "bands": [[0.08, 0.2, 1.0, 0.55, 0.06], [0.13, 0.22, 1.0, 0.5, 0.15], [0.21, 0.31, 1.0, 0.27, 0.14], [0.23, 0.31, 1.0, 0.26, 0.14], [1.01, 1.02, 0.0, 0.0, 0.91], [1.01, 1.02, 0.0, 0.01, 0.91], [2.18, 2.55, 0.0, 0.33, 0.09], [2.18, 2.55, 0.0, 0.33, 0.09]]}, "dielectric-dependent r²SCAN hybrid": {"crystal's_gap": 2.83, "highest_filled_level": 0.32, "lowest_empty_level": 1.31, "has_gap": true, "sum_of_the_moments'_sizes_muB": 1.76}}, "structure_in_r²SCAN": {"about": "z is along the line, and y normal to {001}. The atoms nearest to a core are given as element, x, y and z in Å from its middle, and Löwdin charge in e (less the cell's mean). Atoms count as bonded within 1.2 times the crystal's bond, and like ones that share no unlike neighbour within 1.22 times their covalent radii's sum and 1.4 bonds (1.5 if both lack a neighbour). A core is named after the element of most of its oddly bonded atoms.", "cell_ang": [[20.72, -19.99, -1.93], [19.37, 19.99, 2.14], [0.0, 0.0, 8.01]], "Zn core": {"period_ang": 8.01, "in_8.01_ang_of_line": {"rings_of_3_4_5_or_7_atoms": {"3": 1, "5": 4, "7": 3}, "atoms_without_their_four_usual_neighbours": {"Se bonded to 3 Zn": 2, "Zn bonded to 2 Se and 2 Zn": 2, "Zn bonded to 3 Se": 1, "Zn bonded to 3 Se and 2 Zn": 1}}, "shortest_and_longest_bonds_ang": {"Zn–Se": [2.34, 2.71], "Zn–Zn": [2.46, 2.77]}, "least_and_greatest_bond_angle_deg": [53, 157], "least_and_greatest_Voronoi_volume_percent_over_the_crystal's": [-6.4, 34.2], "electron's_potential_energy_around_it_over_the_far_atoms'_eV": -0.02, "atoms": ["Zn 1.65 -0.06 7.98 0.91", "Se -2.03 1.02 3.92 -1.15", "Zn 0.65 2.21 6.74 0.88", "Zn 2.11 -0.96 3.96 1.10", "Zn 0.70 2.22 1.19 0.88", "Se 1.40 -1.89 6.07 -1.12", "Se 1.41 -1.89 1.86 -1.12", "Se -2.20 1.01 7.92 -1.19", "Zn -0.84 -3.40 5.95 1.13", "Zn -0.84 -3.41 1.94 1.13", "Zn -2.83 2.18 1.93 1.15", "Zn -2.84 2.19 5.90 1.15", "Zn -3.55 -0.77 3.92 1.14", "Zn -3.64 -0.83 7.93 1.14", "Se -3.10 -2.21 1.93 -1.14", "Se -3.10 -2.21 5.92 -1.14", "Se -1.02 3.79 5.98 -1.17", "Se -1.01 3.79 1.87 -1.18", "Se 4.01 0.60 3.97 -1.16", "Se 4.10 0.60 7.98 -1.17", "Se 2.58 3.52 5.97 -1.17", "Se 2.59 3.54 1.97 -1.17"]}, "Se core": {"period_ang": 4.01, "in_8.01_ang_of_line": {"rings_of_3_4_5_or_7_atoms": {"4": 2}, "atoms_without_their_four_usual_neighbours": {"Se bonded to 3 Zn": 4}}, "shortest_and_longest_bonds_ang": {"Zn–Se": [2.37, 2.65]}, "least_and_greatest_bond_angle_deg": [79, 145], "least_and_greatest_Voronoi_volume_percent_over_the_crystal's": [-9.7, 17.1], "electron's_potential_energy_around_it_over_the_far_atoms'_eV": 0.09, "atoms": ["Zn 0.59 0.33 6.37 1.16", "Zn 0.59 0.33 2.37 1.16", "Se -1.58 -0.14 7.53 -0.91", "Se -1.58 -0.13 3.52 -0.91", "Se 1.55 -0.77 0.38 -1.11", "Se 1.56 -0.77 4.39 -1.12", "Zn -0.30 -2.24 4.02 1.14", "Zn -0.31 -2.25 0.02 1.14", "Se 1.98 2.34 6.19 -1.12", "Se 1.98 2.34 2.19 -1.12", "Se -0.11 -3.58 6.03 -1.15", "Se -0.11 -3.58 2.03 -1.15", "Se -3.00 2.37 6.10 -1.00", "Se -3.00 2.37 2.09 -0.99", "Zn -3.50 -1.75 3.74 1.15", "Zn -3.50 -1.75 7.74 1.15", "Zn 1.61 3.78 0.17 1.14", "Zn 1.61 3.78 4.17 1.14", "Zn 3.52 -2.19 0.21 1.17", "Zn 3.53 -2.18 4.21 1.17", "Zn 4.27 1.02 6.14 1.14", "Zn 4.28 1.02 2.14 1.14"]}}, "notes_on_the_results": {"doubts": ["So whatever happens over about 5 Å from a core may owe more to the cell than to a lone dislocation."]}, "run_times": ["r²SCAN relaxations of a clean dipole's atoms and cell, in the DFT code, 5 runs (280 atoms): 695 to 4,366 s each on 16 vCPUs (AMD EPYC).", "r²SCAN single point of a clean dipole, with a search for lower electronic states, in the DFT code (280 atoms): 70 s on one H200.", "HSE06 single point of a clean dipole, with a search for lower electronic states, in the DFT code (280 atoms): 42 s on one H200.", "dielectric-dependent r²SCAN hybrid single point of a clean dipole, with a search for lower electronic states, in the DFT code (280 atoms): 69 s on one H200.", "a search for other forms of the cores, with the learned potential PET-MAD, 2 runs (280 atoms): 428 to 496 s each on 16 vCPUs (AMD EPYC).", "r²SCAN single point of the perfect supercell, with a search for lower electronic states, in the DFT code (280 atoms): 20 s on one H200.", "HSE06 single point of the perfect supercell, with a search for lower electronic states, in the DFT code (280 atoms): 28 s on one H200.", "dielectric-dependent r²SCAN hybrid single point of the perfect supercell, with a search for lower electronic states, in the DFT code (280 atoms): 39 s on one H200."]}